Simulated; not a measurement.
{"formula": "YHf4S8", "space_group": "R-3m", "property": "orbital make-up of the electronic states", "method": {"name": "r²SCAN, with Löwdin's projections of the states", "program": "our DFT code", "known_error": "In our tests on 61 crystals, our DFT code and VASP agreed within 0.05 eV on a centre and 1 point on a share nine times in ten, but another choice of orbitals often changes a share by 10 to 60% of itself, and typically moves a centre by 0.1 eV, or by 0.3 for an early metal's d and 0.7 for a metal's p."}, "notes": ["Our DFT code projects the states on free atoms' orbitals, made orthogonal by Löwdin's method, and our own script averages over energy, so counts and shares are approximate.", "A shell's centre is the mean energy of the middle 80% of its filled states, over all its element's atoms, and its marks are the means around their 10% and 90% points. Its count includes its share of the bonds, so a formally empty shell has one too.", "Energies are from the Fermi level, and states are counted down to −17 eV. A shell may have gaps between its marks, so its centre is a mean and needn't be a level. Weight in a distant band can pull a mark far out, and the centre too.", "Densities of states are of both spins, and are converged to about 5%, except beside narrow peaks and in dips. Those at the Fermi level are averaged over about 0.1 eV, so beside a steep edge they take in its tail.", "The rest of the states lies in shells that aren't named, such as most elements' outer s, or in no orbital, as between the atoms. Most metals' empty p shells aren't projected on, so their neighbours' counts and shares take in part of that weight.", "The d shell of Y is wide enough to take in part of the neighbours' states, so its weight in the filled states and at the Fermi level can be too high.", "These states are calculated without spin–orbit coupling, which would split Hf 5d."], "structure": {"cell": {"a": 7.211, "c": 19.144}, "sites": [["Y", "3a", 0, 0, 0], ["Hf", "3b", 0, 0, 0.5], ["Hf", "9d", 0.5, 0, 0.5], ["S", "6c", 0, 0, 0.2424], ["S", "18h", 0.164, 0.836, 0.5789]], "relaxed_in": "r²SCAN", "starting_structure": "a guess, made by putting other elements into another crystal's structure, and relaxing or resizing it with learned potentials"}, "values": {"filled_shells": {"Y 4d": {"electrons_per_atom": 2.0, "centre_eV": null, "lower_mark_eV": null, "upper_mark_eV": -0.5}, "Hf 5d": {"electrons_per_atom": 2.8, "centre_eV": null, "lower_mark_eV": null, "upper_mark_eV": -0.5}, "S 3p": {"electrons_per_atom": 4.6, "centre_eV": -4.53, "lower_mark_eV": -6.2, "upper_mark_eV": -2.9}}, "states_at_the_fermi_level_per_eV_per_atom": 0.28, "mean_states_per_eV_per_atom_in_ranges_from_the_fermi_level": {"−1.5 to 0 eV": 0.15, "−0.3 to 0 eV": 0.29, "0 to 0.3 eV": 0.34, "0 to 1.5 eV": 0.44}, "shares_at_the_fermi_level_percent": {"Hf 5d": 66, "S 3p": 17, "Y 4d": 10, "the rest": 7}, "states_at_the_fermi_level_per_eV_per_atom_of_its_element": {"Y 4d": 0.37, "Hf 5d": 0.61, "S 3p": 0.081}}, "ground_state": {"method": "r²SCAN", "program": "our DFT code", "energy_above_hull_meV_per_atom": 0, "magnetic_order": "none"}, "notes_on_the_results": {"notes": ["Part of Y 4d lies far down, among the s bands, which pull its lower mark down to −13.2 eV, and can pull its centre too, which comes out at −5.09 eV, so neither is given as a value.", "Part of Hf 5d lies far down, among the s bands, which pull its lower mark down to −12.2 eV, and can pull its centre too, which comes out at −4.88 eV, so neither is given as a value.", "Within 1.5 eV of the Fermi level the density of states, per eV and atom and averaged over about 0.1 eV, is highest (0.60) at +0.60 eV. Unaveraged, it is under 0.002, as in a gap or a very light band, from about −2.08 to −1.23 eV."]}, "run_times": {"this_property": ["Our DFT code, r²SCAN single point with density of states (13 atoms, 6×6×6 k-mesh, 11×11×11 k-mesh for the density of states): 24 s on 16 vCPUs (AMD EPYC)."]}}